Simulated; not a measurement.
{"series": "Reactions of Ni(EtCp)2 in the gas: exchange at Ni–EtCp", "what_changes": "the other molecule", "about": "These values are gathered from the members' own records, and the series may have further members that aren't given here. A pair of members is compared in the methods that have both. The methods disagree on it if two put it in opposite orders, each by more than any stated margin, and it's otherwise too close to tell if one is within that margin. Signs are counted likewise. A percentage is null where the mean size is within the margin. Agreement between methods doesn't show that they're right.", "quantities": [{"quantity": "the reaction's enthalpy at 298 K, in kJ/mol", "methods_and_checks": ["Single points in def2-TZVPD in PySCF, on ωB97X-D3(BJ) structures (or in a few cases ωB97X-V's) that the learned potential OrbMol-v2 proposed, with harmonic thermal terms. Each is one reaction of free molecules in the gas, which was listed by rule, and the pair may react faster in another way. Against measurements on small molecules, ωB97M-V missed three of our five marks. Its reaction enthalpies are off by 7 kJ/mol on average (8%) in 27 cases with no transition metal, which passed, and by 20 (24%) in 14 with one, which missed. Its 16 rates of abstraction are off threefold on average, which passed. Its 12 other rates are off twentyfold, and their changes between like cases by 106%, which missed. The worst are its only two of transition metals: Ti(NMe2)4 with NH3 is ten million times too slow, for no known reason, and Fe(CO)4 with H2, which changes spin, 20,000 times too fast. Its 20 activation energies are off by 7 kJ/mol (42%), which missed. In that order CCSD(T), which lacks that Ti case, is off by 6%, 16%, elevenfold, eightfold and 21%. Four more cases have no calculated rate. Nearly all the rates are of silanes and germanes, and none is of Mo, W, Ru, Rh or Ir, nor of an exchange between centres, a silylation, an addition to an oxo or a transfer of O."], "members": [{"member": "Ni(EtCp)2 + Al(CH3)3 → Ni(EtCp)(CH3) + Al(EtCp)(CH3)2 (EtCp is ethylcyclopentadienyl, C7H9) (Ni(EtCp)2 as a triplet) (Ni(EtCp)(CH3) as a triplet)", "ωB97M-V": 106.9, "PW6B95-D3(BJ)": 103.6, "PBE0-D3(BJ)": 102.2, "r²SCAN-D4": 114.6}, {"member": "Ni(EtCp)2 + AlCl3 → Ni(EtCp)Cl + Al(EtCp)Cl2 (EtCp is ethylcyclopentadienyl, C7H9) (Ni(EtCp)2 as a triplet) (Ni(EtCp)Cl as a triplet)", "note": "Its own record has doubts.", "ωB97M-V": 52.3, "PW6B95-D3(BJ)": 44.4, "PBE0-D3(BJ)": 42.8, "r²SCAN-D4": 57.9}, {"member": "Ni(EtCp)2 + AlH3 → NiH(EtCp) + AlH2(EtCp) (EtCp is ethylcyclopentadienyl, C7H9) (Ni(EtCp)2 as a triplet) (NiH(EtCp) as a triplet)", "note": "Its own record has doubts.", "ωB97M-V": 78.8, "PW6B95-D3(BJ)": 76.0, "PBE0-D3(BJ)": 72.1, "r²SCAN-D4": 82.9}, {"member": "Ni(EtCp)2 + CH3OH → Ni(CH3O)(EtCp) + EtCpH (EtCp is ethylcyclopentadienyl, C7H9) (Ni(EtCp)2 as a triplet) (Ni(CH3O)(EtCp) as a triplet)", "ωB97M-V": 96.5, "PW6B95-D3(BJ)": 99.3, "PBE0-D3(BJ)": 93.3, "r²SCAN-D4": 93.3}, {"member": "Ni(EtCp)2 + HCOOH → Ni(EtCp)(HCOO) + EtCpH (EtCp is ethylcyclopentadienyl, C7H9) (Ni(EtCp)2 as a triplet) (Ni(EtCp)(HCOO) as a triplet)", "ωB97M-V": 28.3, "PW6B95-D3(BJ)": 33.5, "PBE0-D3(BJ)": 31.6, "r²SCAN-D4": 38.8}, {"member": "Ni(EtCp)2 + HCl → Ni(EtCp)Cl + EtCpH (EtCp is ethylcyclopentadienyl, C7H9) (Ni(EtCp)2 as a triplet) (Ni(EtCp)Cl as a triplet)", "note": "Its own record has doubts.", "ωB97M-V": 6.3, "PW6B95-D3(BJ)": 8.8, "PBE0-D3(BJ)": 1.9, "r²SCAN-D4": 9.8}, {"member": "Ni(EtCp)2 + HI → Ni(EtCp)I + EtCpH (EtCp is ethylcyclopentadienyl, C7H9) (Ni(EtCp)2 as a triplet) (Ni(EtCp)I as a triplet)", "ωB97M-V": -13.2, "PW6B95-D3(BJ)": -13.3, "PBE0-D3(BJ)": -21.8, "r²SCAN-D4": -12.3}, {"member": "Ni(EtCp)2 + N2H4 → Ni(NH2NH)(EtCp) + EtCpH (EtCp is ethylcyclopentadienyl, C7H9) (Ni(EtCp)2 as a triplet)", "note": "Its own record has doubts.", "ωB97M-V": 104.0, "PW6B95-D3(BJ)": 108.7, "PBE0-D3(BJ)": 106.1, "r²SCAN-D4": 83.1}, {"member": "Ni(EtCp)2 + SiH4 → Ni(EtCp)(SiH3) + EtCpH (EtCp is ethylcyclopentadienyl, C7H9) (Ni(EtCp)2 as a triplet) (Ni(EtCp)(SiH3) as a triplet)", "ωB97M-V": 141.8, "PW6B95-D3(BJ)": 144.4, "PBE0-D3(BJ)": 129.8, "r²SCAN-D4": 142.2}], "agreement": {"margin": 4.0, "all methods": {"on_each_member's_sign": {"agree": 8, "disagree": 0, "too_close_to_tell": 1}, "on_each_pair's_order": {"agree": 33, "disagree": 2, "too_close_to_tell": 1}}, "PW6B95-D3(BJ) against ωB97M-V": {"on_each_member's_sign": {"agree": 9, "disagree": 0}, "on_each_pair's_order": {"agree": 35, "disagree": 0, "too_close_to_tell": 1}, "mean_difference": 0.411, "mean_absolute_difference_as_percent_of_the_mean_size": 5.1, "mean_absolute_difference_in_changes_between_members_as_percent_of_their_mean_size": 8.1}, "PBE0-D3(BJ) against ωB97M-V": {"on_each_member's_sign": {"agree": 8, "disagree": 0, "too_close_to_tell": 1}, "on_each_pair's_order": {"agree": 35, "disagree": 0, "too_close_to_tell": 1}, "mean_difference": -4.86, "mean_absolute_difference_as_percent_of_the_mean_size": 8.7, "mean_absolute_difference_in_changes_between_members_as_percent_of_their_mean_size": 9.8}, "r²SCAN-D4 against ωB97M-V": {"on_each_member's_sign": {"agree": 9, "disagree": 0}, "on_each_pair's_order": {"agree": 33, "disagree": 1, "too_close_to_tell": 2}, "mean_difference": 0.956, "mean_absolute_difference_as_percent_of_the_mean_size": 9.0, "mean_absolute_difference_in_changes_between_members_as_percent_of_their_mean_size": 15.4}}}, {"quantity": "the enthalpy of the fastest path's highest saddle over the free reactants at 298 K, in kJ/mol", "methods_and_checks": ["Single points in def2-TZVPD in PySCF, on ωB97X-D3(BJ) structures (or in a few cases ωB97X-V's) that the learned potential OrbMol-v2 proposed, with harmonic thermal terms. Each is one reaction of free molecules in the gas, which was listed by rule, and the pair may react faster in another way. Against measurements on small molecules, ωB97M-V missed three of our five marks. Its reaction enthalpies are off by 7 kJ/mol on average (8%) in 27 cases with no transition metal, which passed, and by 20 (24%) in 14 with one, which missed. Its 16 rates of abstraction are off threefold on average, which passed. Its 12 other rates are off twentyfold, and their changes between like cases by 106%, which missed. The worst are its only two of transition metals: Ti(NMe2)4 with NH3 is ten million times too slow, for no known reason, and Fe(CO)4 with H2, which changes spin, 20,000 times too fast. Its 20 activation energies are off by 7 kJ/mol (42%), which missed. In that order CCSD(T), which lacks that Ti case, is off by 6%, 16%, elevenfold, eightfold and 21%. Four more cases have no calculated rate. Nearly all the rates are of silanes and germanes, and none is of Mo, W, Ru, Rh or Ir, nor of an exchange between centres, a silylation, an addition to an oxo or a transfer of O."], "members": [{"member": "Ni(EtCp)2 + Al(CH3)3 → Ni(EtCp)(CH3) + Al(EtCp)(CH3)2 (EtCp is ethylcyclopentadienyl, C7H9) (Ni(EtCp)2 as a triplet) (Ni(EtCp)(CH3) as a triplet)", "ωB97M-V": 27.7, "PW6B95-D3(BJ)": 19.4, "PBE0-D3(BJ)": 22.1, "r²SCAN-D4": 21.4}, {"member": "Ni(EtCp)2 + AlCl3 → Ni(EtCp)Cl + Al(EtCp)Cl2 (EtCp is ethylcyclopentadienyl, C7H9) (Ni(EtCp)2 as a triplet) (Ni(EtCp)Cl as a triplet)", "note": "Its own record has doubts.", "ωB97M-V": -39.2, "PW6B95-D3(BJ)": -46.0, "PBE0-D3(BJ)": -46.0, "r²SCAN-D4": -40.4}, {"member": "Ni(EtCp)2 + AlH3 → NiH(EtCp) + AlH2(EtCp) (EtCp is ethylcyclopentadienyl, C7H9) (Ni(EtCp)2 as a triplet) (NiH(EtCp) as a triplet)", "note": "Its own record has doubts.", "ωB97M-V": -9.0, "PW6B95-D3(BJ)": -17.2, "PBE0-D3(BJ)": -17.8, "r²SCAN-D4": -17.5}, {"member": "Ni(EtCp)2 + CH3OH → Ni(CH3O)(EtCp) + EtCpH (EtCp is ethylcyclopentadienyl, C7H9) (Ni(EtCp)2 as a triplet) (Ni(CH3O)(EtCp) as a triplet)", "ωB97M-V": 84.7, "PW6B95-D3(BJ)": 90.3, "PBE0-D3(BJ)": 75.0, "r²SCAN-D4": 67.9}, {"member": "Ni(EtCp)2 + HCOOH → Ni(EtCp)(HCOO) + EtCpH (EtCp is ethylcyclopentadienyl, C7H9) (Ni(EtCp)2 as a triplet) (Ni(EtCp)(HCOO) as a triplet)", "ωB97M-V": 62.0, "PW6B95-D3(BJ)": 66.7, "PBE0-D3(BJ)": 47.8, "r²SCAN-D4": 38.2}, {"member": "Ni(EtCp)2 + HI → Ni(EtCp)I + EtCpH (EtCp is ethylcyclopentadienyl, C7H9) (Ni(EtCp)2 as a triplet) (Ni(EtCp)I as a triplet)", "ωB97M-V": 55.6, "PW6B95-D3(BJ)": 43.6, "PBE0-D3(BJ)": 28.6, "r²SCAN-D4": 22.8}, {"member": "Ni(EtCp)2 + N2H4 → Ni(NH2NH)(EtCp) + EtCpH (EtCp is ethylcyclopentadienyl, C7H9) (Ni(EtCp)2 as a triplet)", "note": "Its own record has doubts.", "ωB97M-V": 121.4, "PW6B95-D3(BJ)": 129.2, "PBE0-D3(BJ)": 109.9, "r²SCAN-D4": 104.1}, {"member": "Ni(EtCp)2 + SiH4 → Ni(EtCp)(SiH3) + EtCpH (EtCp is ethylcyclopentadienyl, C7H9) (Ni(EtCp)2 as a triplet) (Ni(EtCp)(SiH3) as a triplet)", "ωB97M-V": 164.5, "PW6B95-D3(BJ)": 156.2, "PBE0-D3(BJ)": 136.0, "r²SCAN-D4": 130.4}], "agreement": {"margin": 4.0, "all methods": {"on_each_member's_sign": {"agree": 8, "disagree": 0}, "on_each_pair's_order": {"agree": 27, "disagree": 0, "too_close_to_tell": 1}}, "PW6B95-D3(BJ) against ωB97M-V": {"on_each_member's_sign": {"agree": 8, "disagree": 0}, "on_each_pair's_order": {"agree": 28, "disagree": 0}, "mean_difference": -3.19, "mean_absolute_difference_as_percent_of_the_mean_size": 10.9, "mean_absolute_difference_in_changes_between_members_as_percent_of_their_mean_size": 11.0}, "PBE0-D3(BJ) against ωB97M-V": {"on_each_member's_sign": {"agree": 8, "disagree": 0}, "on_each_pair's_order": {"agree": 28, "disagree": 0}, "mean_difference": -14.0, "mean_absolute_difference_as_percent_of_the_mean_size": 19.9, "mean_absolute_difference_in_changes_between_members_as_percent_of_their_mean_size": 12.4}, "r²SCAN-D4 against ωB97M-V": {"on_each_member's_sign": {"agree": 8, "disagree": 0}, "on_each_pair's_order": {"agree": 27, "disagree": 0, "too_close_to_tell": 1}, "mean_difference": -17.6, "mean_absolute_difference_as_percent_of_the_mean_size": 25.0, "mean_absolute_difference_in_changes_between_members_as_percent_of_their_mean_size": 18.1}}}]}